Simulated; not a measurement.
{"formula": "Ag2TiF6", "space_group": "P-31m", "property": "effective masses", "method": {"name": "r²SCAN without spin–orbit coupling or phonons, as the bare bands' conductivity masses, averaged over each edge's carriers at 300 K", "program": "The DFT code and BoltzTraP2 26.3.1"}, "notes": ["A carrier's mass is the harmonic mean over directions.", "The distance to the next band is the least at one k-point, among the states within 0.1 eV of the edge.", "Coordinates of k are in the reciprocal axes of the conventional cell.", "The remaining notes are on the crystal's structure and ground state.", "r²SCAN puts Cu's and Ag's filled d levels too high, so such a compound's gap is typically 1 to 2 eV too narrow, and can close."], "caution": "Some of these results are doubtful; see the notes after them.", "structure": {"cell": {"a": 5.503, "c": 4.952}, "sites": [["Ag", "2c", "1/3", "2/3", 0], ["Ti", "1b", 0, 0, 0.5], ["F", "6k", 0.2787, 0, 0.2814]], "relaxed_in": "r²SCAN", "starting_structure": "a guess, made by putting other elements into another crystal's structure, and relaxing or resizing it with learned potentials"}, "values": {"electron_mass_mₑ": 9.5, "electron_masses_by_direction_mₑ": {"in the ab plane": 8.9, "along c": 11}, "electron_density_of_states_mass_mₑ": 18, "effective_density_of_conduction_states_at_300_K_per_cm3": 1.9e+21, "conduction_bottom_at": "Γ", "distance_to_the_next_conduction_band_eV": 0.0, "hole_mass_mₑ": 9.2, "hole_masses_by_direction_mₑ": {"in the ab plane": 8.6, "along c": 11}, "hole_density_of_states_mass_mₑ": 12, "effective_density_of_valence_states_at_300_K_per_cm3": 1e+21, "valence_top_at": "near k = (0.34, 0.33, 0.17)", "distance_to_the_next_valence_band_eV": 0.01}, "ground_state": {"method": "r²SCAN", "program": "dft", "energy_above_hull_meV_per_atom": 0, "magnetic_order": "none"}, "notes_on_the_results": {"on_the_method": {"known_error": "We have no test on bands as narrow as its electrons' and holes', whose masses depend strongly on the functional, and whose real carriers often hop as small polarons."}}, "run_times": {"this_property": ["r²SCAN single point with band energies, 3 runs (9 atoms, 80 k-points): from 5 s (bands at 3 k-points) to 6 s (bands at 70 k-points) on 4 vCPUs (AMD EPYC), summing to 16 s.", "r²SCAN single point with band energies, 3 runs (9 atoms, 80 k-points): from 5 s to 8 s (both of those: bands at 320 k-points) on 16 vCPUs (AMD EPYC), summing to 19 s.", "BoltzTraP2, band interpolation and Boltzmann transport (9 atoms, 9 bands, 287 irreducible k-points): 9 s on 4 vCPUs (AMD EPYC).", "Together these used 6.7 vCPU-minutes."]}}